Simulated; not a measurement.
{"formula": "CaNbF7", "space_group": "P2_1/m", "property": "elastic stiffness", "method": {"name": "r²SCAN, from the stresses under strains of about 1% with the atoms relaxed, at 0 K", "program": "dft", "known_error": "In our tests of r²SCAN on semiconductors and insulators without moments, the bulk modulus was typically 6% from the measured one (167 crystals), and the shear modulus 4%, mostly too high (57)."}, "notes": ["The constants are the independent ones, in Voigt's notation, with x along a and y in the plane of a and b.", "The first three moduli are a polycrystal's, as Hill's means of Reuss's and Voigt's bounds, and they give the sound speeds and the Debye temperature. The hydrostatic bulk modulus is a single crystal's, in the limit of zero pressure. The minimum conductivity is Cahill's estimate of what vibrations alone would carry in the same solid fully disordered, at high temperature, and isn't the crystal's.", "An elastically stable crystal can still have unstable vibrations.", "The remaining notes are on the crystal's structure and ground state.", "The gap of a halide in r²SCAN is typically 25 to 35% too narrow, by our tests."], "caution": "Some of these results are doubtful; see the notes after them.", "structure": {"cell": {"a": 4.757, "b": 7.016, "c": 6.522, "beta": 94.76}, "sites": [["Ca", "2e", 0.0265, 0.25, 0.3246], ["Nb", "2e", 0.4765, 0.25, 0.7818], ["F", "2e", 0.1747, 0.25, 0.9569], ["F", "2e", 0.5998, 0.25, 0.4988], ["F", "2e", 0.6704, 0.25, 0.0606], ["F", "4f", 0.1923, 0.0744, 0.6323], ["F", "4f", 0.3131, 0.5181, 0.2162]], "relaxed_in": "r²SCAN", "starting_structure": "a guess, made by putting other elements into another crystal's structure, and relaxing or resizing it with learned potentials"}, "values": {"bulk_modulus_GPa": 64.3, "shear_modulus_GPa": 26.2, "young_modulus_GPa": 69.2, "poisson_ratio": 0.32, "elastically_stable": true, "elastic_constants_GPa": {"C11": 109, "C12": 42.3, "C13": 37.0, "C22": 92.3, "C23": 60.7, "C33": 105, "C44": 43.3, "C55": 37.1, "C66": 15.7, "C15": -8.3, "C25": 2.6, "C35": 27.3, "C46": 1.8}, "density_g_per_cm3": 4.07, "hydrostatic_bulk_modulus_GPa": 63.6, "bulk_modulus_bounds_GPa": [63.6, 65.1], "shear_modulus_bounds_GPa": [22.1, 30.3], "universal_anisotropy_index": 1.9, "bulk_over_shear_modulus": 2.46, "young_moduli_along_x_y_z_GPa": [81.9, 49.3, 44.3], "linear_compressibilities_along_x_y_z_per_TPa": [5.05, 4.68, 6.0], "longitudinal_sound_speed_km_per_s": 4.94, "transverse_sound_speed_km_per_s": 2.54, "mean_sound_speed_km_per_s": 2.84, "debye_temperature_K": 369, "minimum_lattice_thermal_conductivity_W_per_m_K": 1.1}, "ground_state": {"method": "r²SCAN", "program": "dft", "energy_above_hull_meV_per_atom": 0, "magnetic_order": "none"}, "notes_on_the_results": {"notes": ["The crystal is so anisotropic that its polycrystal's shear modulus, and what follows from that, is only a rough guide."]}, "run_times": {"this_property": ["r²SCAN relaxation in a fixed cell for the elastic constants, 9 runs (18 atoms, 90 k-points): from 9 s (4 steps) to 18 s (5 steps) on 16 vCPUs (AMD EPYC), summing to 2.2 min."]}}